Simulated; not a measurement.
{"property": "ideal biaxial strength", "host": "TaAl3", "host_structure": "D0₂₂", "load": "biaxial tension in (0 0 1)", "series": ["Ideal strengths of D0₂₂ TaAl3", "The ideal strength of D0₂₂ crystals in biaxial tension in (0 0 1)"], "definition": "The crystal is stretched equally along x and y, in (0 0 1), as in a strained film. It is free along the normal, and its atoms relax. The stress is the mean of xx and yy. The x axis is along [1 0 0]. The ideal strength is the first peak of the true stress against the engineering strain, along a path that keeps the cell's periodicity and the symmetry that the load leaves. It is an upper bound for a crystal with no defects, and real ones usually fail far below it.", "method": "r²SCAN, PBEsol and RPBE each relaxed the crystal and followed its own path, in VASP 6.6.1 (a patched build), in a cell of 4 atoms with 3,087 k-points and Methfessel–Paxton smearing of 0.2 eV. All values are from plane waves to 600 eV and the PAW datasets Ta_sv_GW and Al. Stresses were corrected for the basis's Pulay stress. An optimiser of ours relaxed whatever the load's symmetry leaves free, until what was left should change the stress by about 1% or 0.02 GPa, though a point, even the peak, can be some 6% high where the crystal is about to give way. The highest point was then nudged, within that symmetry, and relaxed again more tightly. A fall of under 2% or 0.12 GPa isn't counted as a peak. The peak is the highest calculated point, so its strain can be off by half a step, and its stress can be about 2% low. The runs had no spin, and at the highest stress a start from parallel moments found no lower state. r²SCAN's path was tested near its highest stress, and further back if it was unstable there. The test took the phonons by finite displacements (Phonopy), at the 8 wavevectors of a supercell of 32 atoms with 125 k-points, and long waves in every direction from the elastic constants under that stress. It misses instabilities at other wavevectors, and any that has healed by that strain. Wavevectors are in the conventional cell's reciprocal vectors. There is no spin–orbit coupling, zero-point motion or temperature.", "known_errors": "Values of this sort haven't been checked against measurements. In a sample of cases, a finer k-mesh with less smearing moved most peaks by under 1%, but several metals' by up to 7%. Where a curve pauses, the mesh can also decide whether that pause counts as the first peak, and so change the value severalfold. Single points in a second code, our DFT code, on the same structures gave most peak stresses within 2%, and all over 1 GPa within 6%. A metal's first slope is less certain than its peak. ", "peak_stress_GPa": {"r2SCAN": 23.3, "PBEsol": 21.6, "RPBE": 20.0}, "agreement": "The methods span 3.3 GPa, or 15% of their mean size.", "strain_at_the_peak_percent": {"r2SCAN": 14.0, "PBEsol": 13.2, "RPBE": 14.0}, "how_the_path_ends": {"r2SCAN, PBEsol and RPBE": "The stress passes through a smooth peak."}, "earlier_instability": "In r²SCAN no tested phonon or long wave is clearly unstable at a strain of 12.0%, where the stress is 97% of its highest.", "peak_stress_over_modulus_under_this_load_r2SCAN": 0.066, "unstrained_crystal": {"space_group": "I4/mmm (139)", "conventional_cell_to_which_the_indices_refer": {"r2SCAN": {"a_ang": 3.833, "c_ang": 8.496}, "PBEsol": {"a_ang": 3.83, "c_ang": 8.503}, "RPBE": {"a_ang": 3.882, "c_ang": 8.61}}, "modulus_under_this_load_from_the_elastic_constants_r2SCAN_GPa": 351, "the_same_from_a_parabola_through_the_path's_first_three_points_r2SCAN_GPa": 349, "structure_r2SCAN": {"cell_ang": [[-1.916, 1.916, 4.248], [1.916, -1.916, 4.248], [1.916, 1.916, -4.248]], "atoms_ang": ["Ta 0.000 0.000 0.000", "Al 0.000 0.000 4.248", "Al 0.000 1.916 2.124", "Al 1.916 0.000 2.124"]}}, "path_r2SCAN": {"columns": ["strain_percent", "stress_GPa", "energy_meV_per_atom", "volume_change_percent", "strain_along_z_percent", "the_Ta–Al_bond_that_stretches_most_ang"], "rows": ["0.0 | 0.02 | 0.0 | 0.0 | 0.0 | 2.71", "0.8 | 2.71 | 2.2 | 1.3 | -0.3 | 2.732", "2.0 | 6.36 | 13.0 | 3.2 | -0.8 | 2.764", "4.0 | 11.5 | 48.7 | 6.4 | -1.7 | 2.819", "6.0 | 15.5 | 103.1 | 9.5 | -2.6 | 2.873", "8.0 | 18.6 | 172.5 | 12.5 | -3.5 | 2.927", "10.0 | 21.0 | 253.4 | 15.4 | -4.6 | 2.981", "12.0 | 22.5 | 342.7 | 18.0 | -5.9 | 3.036", "14.0 | 23.3 | 437.2 | 20.1 | -7.6 | 3.09", "15.0 | 22.8 | 484.3 | 20.2 | -9.1 | 3.117", "16.0 | 22.1 | 529.8 | 20.0 | -10.8 | 3.144"]}, "tests_of_stability_r2SCAN": {"columns": ["strain_percent", "lowest_phonon", "stiffness_of_the_softest_long_wave_GPa"], "rows": ["12.0 | 1.39 THz at q = (0.5, 0.5, 0) | 32.6"]}, "path_PBEsol_strain_percent_and_stress_GPa": "0.0 -0.01; 0.8 2.59; 2.0 6.09; 4.0 11.0; 6.0 14.8; 8.0 17.7; 10.0 19.8; 12.0 21.2; 13.2 21.6; 14.0 21.4; 15.0 20.7; 16.0 19.9", "path_RPBE_strain_percent_and_stress_GPa": "0.0 0.0; 0.8 2.37; 2.0 5.59; 4.0 10.0; 6.0 13.5; 8.0 16.2; 10.0 18.2; 12.0 19.5; 14.0 20.0; 15.0 19.6; 16.0 18.6", "at_the_highest_stress_r2SCAN": {"space_group": "I4/mmm (139)", "stresses_xx_yy_zz_yz_xz_xy_GPa_tension_positive": [23.3, 23.3, 0.01, 0.0, 0.0, 0.0], "bonds_in_the_cell_with_their_lengths_unstrained_and_here_ang": ["4 Ta–Al: 2.71 to 3.09", "4 Al–Al: 2.71 to 3.09", "8 Ta–Al: 2.86 to 2.94", "8 Al–Al: 2.86 to 2.94"], "structure": {"cell_ang": [[-2.185, 2.185, 3.924], [2.185, -2.185, 3.924], [2.185, 2.185, -3.924]], "atoms_ang": ["Ta 0.000 0.000 0.000", "Al 0.000 0.000 3.924", "Al 0.000 2.185 1.962", "Al 2.185 0.000 1.962"]}}, "run_times": ["r²SCAN relaxation of the crystal, in VASP (4 atoms): 631 s on 16 vCPUs (AMD EPYC).", "r²SCAN relaxations along the path, in VASP, 2 runs (4 atoms): 337 to 1,343 s each on 16 vCPUs (AMD EPYC).", "r²SCAN single point at the peak, and a trial of moments, in VASP (4 atoms): 250 s on 16 vCPUs (Intel Xeon).", "r²SCAN phonons and stiffness of the unstrained crystal, in VASP (32 atoms): 1,838 s on 32 vCPUs (Intel Xeon).", "r²SCAN phonons and stiffness of the strained crystal, in VASP (32 atoms): 1,986 s on 32 vCPUs (Intel Xeon).", "PBEsol relaxation of the crystal, in VASP (4 atoms): 64 s on 16 vCPUs (AMD EPYC).", "PBEsol relaxations along the path, in VASP (4 atoms): 664 s on 16 vCPUs (AMD EPYC).", "RPBE relaxation of the crystal, in VASP (4 atoms): 93 s on 16 vCPUs (AMD EPYC).", "RPBE relaxations along the path, in VASP (4 atoms): 828 s on 16 vCPUs (AMD EPYC)."]}